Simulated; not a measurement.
{"property": "local vibrational modes of a defect", "host": "α-quartz SiO₂", "formula": "SiO2", "defect": "C on a site of O paired with an interstitial Li", "symbol": "C_O–Li_i", "charge": "0", "space_group_of_the_host": "P3_221", "series": ["Local modes of C on a site of O paired with another defect, in α-quartz SiO₂", "Local modes of C_O–Li_i in α-quartz SiO₂, by charge", "Local modes of C_O–Li_i(0) across hosts"], "method": "Every value is calculated by DFT, and not measured, in the plane-wave PAW program VASP 6.6.1, and is in the meta-GGA r²SCAN unless it's under another method's name. The cell has 72 sites, on the lattice of r²SCAN in our DFT code, with one mean-value k-point, a cutoff of 500 eV and the PAW files C_GW_new, Li_sv_GW, O_GW_new and Si. Each run began with a rough one in PBEsol. The form and spin that it starts from were the lowest at this charge in HSE06, in a search of many sites, shapes and spins in our DFT code, on an earlier build, in which this charge is stable for some Fermi levels. That leaves out states whose carrier spreads into the host's bands. Such a search misses a lower form in about 4% of cases. r²SCAN relaxed that start, and moved the light atom (C#1) by ±0.02 Å along three axes. The other force constants began as the perfect supercell's in r²SCAN, with guessed springs for new bonds. Those that a local mode needs were then calculated, by further moves along it, until at least 95% of it lay along calculated moves. That analysis is by our own code. To compare methods, the screened hybrid HSE06 and the GGAs PBEsol and RPBE were each set to relax the defect in that cell, and to move it there along the highest of those modes, up to three (only the highest of a degenerate set), allowing for a small change in their shape. All keep that one lattice. Each method's own would change its values. There is no dispersion term, spin–orbit coupling, temperature or zero-point expansion of the lattice.", "lab_check": "For modes of heavier atoms, r²SCAN passed a check against 45 measured lines in semiconductors, with none in an oxide. It found no mode for one. Its harmonic values of the rest were 2.0% off on average and 9% at worst, and its changes between defects in one host were 8% off, with the right sign in 269 of the 270 that were over 3%. HSE06 was about 2% off, and PBEsol and RPBE 3 to 4% too low. Over both H and heavier atoms, 45 isotope shifts were 4.6% off. Most of the measured lines were read in abstracts, reviews and tables, and no mode in a gap of the host's bands was among them.", "known_error": "In 95 defects in oxides, nitrides and other crystals with wide gaps, a cell of about twice this size changed local modes by 0.5% on average and 2.6% at most, but for one that relaxed otherwise. A 2×2×2 k-mesh changed those of about 120 defects by 0.2% on average and 3% at most. Harder PAW files at 950 eV changed 115 defects' modes by 0.5% on average and 7% at most. Moving every atom changed three defects' by at most 0.2%. A mode near a band's edge can count as local in one cell and not in another, and one can be missed if it's weakly localised, above all in a gap, or if it lies mostly on a displaced neighbour. Under 1,000 cm⁻¹ HSE06's values, which come from its forces, are now and then rough. ", "definitions": "A local mode here lies outside the perfect crystal's phonon bands (over 1% above their top, or in a gap and 2.5% clear of them), and has at least 30% of its kinetic energy on the light atoms and their neighbours. The defect's other atoms may have modes of their own, which are given apart, and only where they were calculated and lie over 2% above the bands. The point group is that of the atoms within about 3 Å of the defect, to 0.05 Å. Modes that it makes degenerate are given as one, at their mean, since the cell's shape and its k-points can split them, and can lower the point group too. Wavenumbers are harmonic unless they're called anharmonic, and are for each element's commonest isotope. Whether a mode shows in infrared absorption or Raman scattering isn't calculated. A light atom's force constants and own wavenumbers are with every other atom held, along its three principal axes, and aren't lines of a spectrum. Its quartiles are those of the wavenumbers among which its kinetic energy along that axis is shared once all atoms move. Inside the host's bands these are rough, since they rest mostly on the perfect crystal's force constants, and are no sharp lines. A small v is a vacancy.", "notes": ["The partly guessed force constants suggest a further mode above the host's bands, on the defect's other atoms, and higher than the local modes. It wasn't calculated, and may be false."], "structure_in_r²SCAN": {"shape": "One Si lies between the sites, with 3 O at 1.60 to 1.66 Å and 1 C at 1.87 Å. One Li lies between the sites, with 4 O at 1.76 to 2.17 Å. One C lies 0.44 Å from a 2-fold site of O, with 3 Si at 1.82 to 1.87 Å. A 4-fold site of Si is empty, 1.32 Å from the Si, 2.18 Å from the Li and 3.18 Å from the C.", "point_group": "C1", "atoms_Å": {"C#1": "0.000 0.000 0.000", "Si#2": "-1.735 -0.373 -0.423", "Si#3": "0.825 -0.738 1.460", "Si#4": "0.972 0.944 -1.282", "Li#5": "3.899 1.486 -2.179"}, "largest_force_left_eV/Å": 0.009}, "electrons_in_r²SCAN": {"net_spin_μB": 1, "moments_in_the_atoms'_spheres_μB": {"C#1": 0.45}, "least_gap_within_one_spin_at_the_k_point_eV": 1.89, "energies_of_other_net_spins_above_it_unrelaxed_eV": {"3 μB": 6.4}}, "top_of_the_host's_phonon_bands_in_r²SCAN": "1226 cm⁻¹, from the force constants of a perfect cell of 144 sites. Those lack the long-range field of the longest longitudinal optical waves, which may lie higher, or in a gap. Without that field a gap among the optical bands can also close, and a mode in it then isn't listed.", "local_modes": [{"r²SCAN_wavenumber_cm⁻¹": 973, "degeneracy": 1, "lies": "in the gap between the host's phonon bands, from 861 to 1062 cm⁻¹", "shares_of_its_kinetic_energy": {"C#1": 0.76, "Si#2": 0.1, "Si#3": 0.08}, "moves_for_a_longest_of_1": {"C#1": "0.80 -0.12 0.59", "Si#2": "-0.22 -0.01 -0.10", "Si#3": "-0.12 0.06 -0.16", "Si#4": "-0.04 0.01 -0.05"}, "changes_of_bonds_with_those_moves": {"C#1–Si#2": 1.1, "C#1–Si#3": -1.08}, "direction_of_C#1's_move": "54° from the c axis", "isotopes_in_r²SCAN": [{"change": "¹³C in place of ¹²C at C#1", "wavenumber_cm⁻¹": 944, "shift_cm⁻¹": -28.7}], "by_method_cm⁻¹": {"r²SCAN": 973, "HSE06": 981, "PBEsol": 957, "RPBE": 956}, "methods'_range_as_%_of_their_mean": 2.6}, {"r²SCAN_wavenumber_cm⁻¹": 898, "degeneracy": 1, "lies": "in the gap between the host's phonon bands, from 861 to 1062 cm⁻¹, but so near them that the longest longitudinal optical waves, which the cell lacks, may reach it", "shares_of_its_kinetic_energy": {"C#1": 0.68, "Si#2": 0.08, "Si#4": 0.08, "Si#3": 0.07}, "moves_for_a_longest_of_1": {"C#1": "-0.56 -0.54 0.62", "Si#2": "0.19 0.10 -0.08", "Si#3": "0.02 0.12 -0.16", "Si#4": "0.12 0.11 -0.15"}, "changes_of_bonds_with_those_moves": {"C#1–Si#2": -0.69, "C#1–Si#3": -0.63, "C#1–Si#4": 1.21}, "direction_of_C#1's_move": "51° from the c axis", "isotopes_in_r²SCAN": [{"change": "¹³C in place of ¹²C at C#1", "no_value": "It then mixes with other modes, or no longer counts as local."}], "by_method_cm⁻¹": {"r²SCAN": 898, "HSE06": 906, "PBEsol": 889, "RPBE": 889}, "methods'_range_as_%_of_their_mean": 1.9}], "light_atoms_in_r²SCAN": [{"atom": "C#1", "neighbours_Å": {"Si#2": 1.825, "Si#3": 1.832, "Si#4": 1.865}, "principal_axes": [{"axis": "0.78 -0.13 0.61", "force_constant_eV/Å²": 35.5, "own_wavenumber_cm⁻¹": 897, "quartiles_cm⁻¹": [970, 970, 970]}, {"axis": "-0.57 -0.54 0.62", "force_constant_eV/Å²": 29.4, "own_wavenumber_cm⁻¹": 817, "quartiles_cm⁻¹": [800, 900, 900]}, {"axis": "0.25 -0.83 -0.49", "force_constant_eV/Å²": 9.06, "own_wavenumber_cm⁻¹": 453, "quartiles_cm⁻¹": [350, 500, 500]}]}], "bonds_by_method_Å": {"mean from C#1 to Si#2, Si#3 and Si#4": {"r²SCAN": 1.841, "HSE06": 1.84, "PBEsol": 1.841, "RPBE": 1.845}}, "host_crystal": {"primitive_cell_Å": ["4.9192 0.0000 0.0000", "-2.4596 4.2602 0.0000", "0.0000 0.0000 5.4160"], "supercell_matrices": {"72 sites": [[-1, -2, -1], [1, 2, -1], [2, 0, -1]]}}, "run_times": ["r²SCAN relaxation, force constants and local modes, in VASP, in the small cell (73 atoms): 3,904 s on 16 vCPUs (Intel Xeon).", "HSE06 relaxation and displacements, in VASP, in the small cell (73 atoms): 5,043 s on 32 vCPUs (AMD EPYC).", "PBEsol relaxation and displacements, in VASP, in the small cell (73 atoms): 1,125 s on 16 vCPUs (AMD EPYC).", "RPBE relaxation and displacements, in VASP, in the small cell (73 atoms): 1,337 s on 16 vCPUs (AMD EPYC).", "r²SCAN single point at another spin, in VASP, in the small cell (73 atoms): 143 s on 16 vCPUs (Intel Xeon)."]}